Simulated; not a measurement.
{"material": "P2₁2₁2₁ BaGeO₃(001) on Fm-3m PbS(100)", "family": "junctions of semiconductors and insulators", "design": {"substrate": "PbS", "film": "BaGeO3", "fit": 1}, "method": "One abrupt interface between two stoichiometric slabs in vacuum, at 0 K, with the film strained to the substrate. Indices are on the axes of each space group's standard setting. Each crystal was relaxed beforehand in r²SCAN+rVV10 in VASP. The learned potential PET-MAD ranked its faces and endings, and with D3 chose the arrangement, and but for magnetic metals and some other magnets set the film's thinning and inner displacements and each slab's far face, which DFT holds as they are. r²SCAN+rVV10 in our DFT code (PAW, 480 eV, dipole correction) relaxed up to 6 Å on each side of the interface, and the same atoms of each slab alone, for up to three pairs of endings. The values are those of the pair with the highest work of separation less the cost of its two cuts, which is the potential's less what the bare slabs gain in DFT. Band edges are those of the unstrained bulk crystals in HSE06, plus any spin–orbit shift, lined up by the atoms' potentials in each slab's middle, and followed to the interface along any field there. The spin–orbit shifts of PbS are HSE06's own, on that build. They're how far the whole zone's edges move, against the mean potential, when the coupling is turned on. The spin–orbit shifts of BaGeO₃ are from r²SCAN in VASP.", "check_against_measurements": {"summary": "The valence offsets were compared with published measurements on 103 pairs, whatever face was measured, and the conduction offsets on 40, many of them derived from measured gaps. They were 0.91 and 0.93 eV off (root mean square). Half of the valence offsets were within 0.38 eV, but 19 missed by over 1 eV, and the worst by 3.9 eV. Sorted afterwards, those with a face that is said to be made neutral by a partly filled plane, or with a warning of a field, did no better than predicting no change, and those with a gap of over 6 eV were about 1.2 eV off. The work and the dipole are unchecked. About a fifth of the library was added after this comparison: most of its magnets, ordered alloys and semimetals, every crystal of over 24 atoms, and those with Pr, Nd or a noble gas.", "properties": {"valence offset": {"bar": "missed, with a mean error in a change of 0.92 eV, against a bar of 0.35 and 1.76 for predicting no change", "least_change_taken_as_resolved": "0.95 eV"}, "conduction offset": {"bar": "missed, with a mean error in a change of 0.70 eV, against a bar of 0.35 and 1.42 for predicting no change", "least_change_taken_as_resolved": "0.95 eV"}}}, "known_limit": "Our DFT code often warns that a k-mesh, which is shifted off Γ, lacks the crystal's symmetry. For 107 bulk crystals with that warning, the HSE06 gaps were within 0.1 eV of VASP's. Its effect on the slabs is untested.", "warnings": ["Nothing tests how far the two crystals would react in time, or whether this interface could be grown. Other faces, endings or oxygen contents can give very different values."], "caution": "Some of these results are doubtful; see the notes after them.", "substrate": {"formula": "PbS", "space_group": "Fm-3m", "lattice_lengths_A": [5.944, 5.944, 5.944], "face": "(100)", "cells_in_the_ending": 1, "outer_planes_before_relaxing": "PbS, PbS at 3.0 Å", "on_the_relaxed_bare_face": "each element's outermost atom lies at a depth of 0.0 Å for Pb and 0.0 Å for S", "hse06_gap_eV": 0.3, "r2scan_rvv10_gap_without_spin_orbit_coupling_eV": 0.59, "spin_orbit_coupling_included": true, "bare_ionisation_energy_eV": 4.4, "bare_electron_affinity_eV": 4.1}, "film": {"formula": "BaGeO3", "space_group": "P2_12_12_1", "lattice_lengths_A": [4.594, 5.7, 12.793], "face": "(001)", "cells_in_the_ending": 1, "outer_planes_before_relaxing": "O, Ba at 0.5 Å, GeO at 1.2 Å, O at 1.6 Å", "on_the_relaxed_bare_face": "each element's outermost atom lies at a depth of 0.0 Å for O, 0.4 Å for Ba and 1.1 Å for Ge", "note": "The lattice lengths are the unstrained crystal's, and the bare levels the strained film's.", "hse06_gap_eV": 5.5, "r2scan_rvv10_gap_without_spin_orbit_coupling_eV": 4.32, "spin_orbit_coupling_included": true, "bare_ionisation_energy_eV": 6.69, "bare_electron_affinity_eV": 1.19}, "fit": "4 cells of BaGeO₃(001) on 6 of PbS(100), with [010] along [001], in 106.0 Å² and 216 atoms; the film is strained by +4.3% and −2.9% in the plane and −0.4% along its normal", "values": {"valence_offset_eV": -3.4, "conduction_offset_eV": 1.8, "work_of_separation_J_per_m2": 0.47, "shortest_distance_across_A": 2.52, "interface_dipole_eV": -1.11, "alignment": "straddling (type I), with the lower conduction edge in PbS and the higher valence edge in PbS"}, "standard_errors": {}, "definitions": {"valence_offset_eV": "The film's valence edge less the substrate's.", "conduction_offset_eV": "The film's conduction edge less the substrate's.", "work_of_separation_J_per_m2": "The energy to part the interface into two relaxed slabs, with the film still strained.", "shortest_distance_across_A": "The shortest distance between an atom of the substrate and one of the film.", "interface_dipole_eV": "How far joining raises the film's levels against the substrate's, from where a common vacuum level puts them."}, "search": ["the learned potential PET-MAD, with D3's dispersion, relaxed 32 placings, and has a work of separation of 0.49 J/m² for this one", "PbS ends, before relaxing and in one cell of its face, in PbS, PbS at 3.0 Å", "BaGeO₃ ends, before relaxing and in one cell of its face, in O, Ba at 0.5 Å, GeO at 1.2 Å, O at 1.6 Å", "BaGeO₃ is chiral, and the search may have laid it in either hand"], "other_endings": [], "bonding": "shortest distance across 2.52 Å (O–Pb, the film's atom first); contacts within 1.17 times their covalent radii and 0.7 Å of both atoms' shortest: Ba–S 4.7 per nm² at 3.27–3.72 Å, Ba–Pb 1.9 per nm² at 3.59–3.68 Å", "structure": {"cell_A": [[4.203, 4.203, 0.0], [-12.61, 12.61, 0.0], [0.0, 0.0, 53.76]], "symbols": "Pb S Pb S Pb S Pb S Pb S Pb S Pb S Pb S Pb S Pb S Pb S Pb S Pb S Pb S Pb S Pb S Pb S Pb S Pb S Pb S Pb S Pb S Pb S Pb S Pb S Pb S Pb S Pb S Pb S Pb S Pb S Pb S Pb S Pb S Pb S Pb S Pb S Pb S Pb S Pb S Pb S Pb S Pb S Pb S Pb S Pb S Pb S Pb S O Ba O Ge O O Ge O Ba O O Ba O Ge O O Ge O Ba O O Ba O Ge O O Ge O Ba O O Ba O Ge O O Ge O Ba O O Ba O Ge O O Ge O Ba O O Ba O Ge O O Ge O Ba O O Ba O Ge O O Ge O Ba O O Ba O Ge O O Ge O Ba O O Ba O Ge O O Ge O Ba O O Ba O Ge O O Ge O Ba O O Ba O Ge O O Ge O Ba O O Ba O Ge O O Ge O Ba O", "substrate_atoms": 96, "positions_from_the_learned_potential_A": [[-6.3, 10.51, 6.67], [-8.4, 8.41, 6.72], [-8.4, 8.4, 9.5], [-6.3, 10.51, 9.45], [-6.3, 10.51, 12.6], [-8.41, 8.41, 12.6], [-8.41, 8.41, 15.58], [-6.3, 10.51, 15.58], [-6.3, 10.51, 18.55], [-8.41, 8.41, 18.55], [-8.41, 8.41, 21.52], [-6.3, 10.51, 21.52], [-6.36, 10.6, 24.64], [-8.37, 8.42, 24.53], [-8.19, 8.48, 27.6], [-6.3, 10.51, 27.52], [-10.5, 10.51, 6.67], [-8.4, 12.62, 6.72], [-8.4, 12.61, 9.5], [-10.5, 10.51, 9.45], [-10.51, 10.51, 12.6], [-8.41, 12.61, 12.6], [-8.41, 12.61, 15.58], [-10.51, 10.51, 15.58], [-10.51, 10.51, 18.55], [-8.41, 12.61, 18.55], [-8.41, 12.61, 21.52], [-10.51, 10.51, 21.52], [-6.28, 14.64, 24.61], [-8.44, 12.6, 24.53], [-8.67, 12.51, 27.56], [-6.3, 14.7, 27.4], [-2.1, 6.31, 6.67], [-4.2, 4.21, 6.72], [-4.2, 4.2, 9.5], [-2.1, 6.3, 9.45], [-2.1, 6.3, 12.6], [-4.2, 4.2, 12.6], [-4.2, 4.2, 15.58], [-2.1, 6.3, 15.58], [-2.1, 6.3, 18.55], [-4.2, 4.2, 18.55], [-4.2, 4.2, 21.52], [-2.1, 6.3, 21.52], [-2.01, 6.25, 24.64], [-4.19, 4.24, 24.51], [-4.16, 4.41, 27.58], [-2.1, 6.32, 27.54], [-6.3, 6.31, 6.67], [-4.2, 8.41, 6.72], [-4.2, 8.4, 9.5], [-6.3, 6.3, 9.45], [-6.3, 6.3, 12.6], [-4.2, 8.41, 12.6], [-4.2, 8.41, 15.58], [-6.3, 6.3, 15.58], [-2.1, 10.51, 18.55], [-4.2, 8.41, 18.55], [-4.2, 8.41, 21.52], [-2.1, 10.51, 21.52], [-2.13, 10.49, 24.51], [-4.22, 8.38, 24.6], [-4.29, 8.3, 27.26], [-6.29, 6.33, 27.36], [-10.5, 14.71, 6.67], [0.01, 0.01, 6.72], [-12.61, 12.61, 9.5], [-10.5, 14.71, 9.45], [2.1, 2.1, 12.6], [0.0, 0.0, 12.6], [0.0, 0.0, 15.58], [2.1, 2.1, 15.58], [2.1, 2.1, 18.55], [0.0, 0.0, 18.55], [0.0, 0.0, 21.52], [-10.51, 14.71, 21.52], [2.08, 2.1, 24.51], [4.18, 4.18, 24.65], [-12.58, 12.63, 27.35], [2.01, 2.02, 27.38], [-2.1, 2.1, 6.67], [0.01, 4.21, 6.72], [0.0, 4.2, 9.5], [-2.1, 2.1, 9.45], [-2.1, 2.1, 12.6], [0.0, 4.2, 12.6], [0.0, 4.2, 15.58], [-2.1, 2.1, 15.58], [2.1, 6.3, 18.55], [0.0, 4.2, 18.55], [0.0, 4.2, 21.52], [-2.1, 2.1, 21.52], [2.02, 6.34, 24.62], [-0.02, 4.17, 24.55], [-0.12, 3.92, 27.63], [2.07, 6.32, 27.4], [-1.62, 4.65, 47.09], [-2.09, 7.25, 46.69], [0.47, 6.73, 46.22], [-2.35, 3.54, 46.01], [-4.18, 5.48, 45.66], [-2.36, 4.14, 44.29], [-3.47, 5.54, 44.01], [-2.44, 6.94, 43.91], [0.15, 6.32, 43.21], [-4.47, 4.99, 42.72], [-0.83, 5.56, 40.87], [-3.71, 5.98, 40.4], [-3.08, 3.42, 39.77], [-0.25, 6.59, 39.61], [-1.61, 7.74, 39.28], [-0.31, 5.87, 37.95], [-2.33, 7.66, 37.62], [-3.33, 6.25, 37.47], [-2.76, 3.75, 36.83], [-1.33, 8.27, 36.35], [-1.87, 4.54, 34.46], [-2.11, 7.23, 34.03], [0.52, 6.61, 33.26], [-2.35, 3.52, 33.15], [-4.3, 5.36, 32.85], [-2.33, 4.23, 31.5], [-3.58, 5.5, 31.2], [-2.64, 6.95, 31.16], [-0.09, 6.17, 30.53], [-4.58, 4.78, 29.99], [-4.78, 7.81, 47.09], [-5.24, 10.4, 46.69], [-2.68, 9.88, 46.22], [-5.5, 6.69, 46.01], [-7.34, 8.63, 45.66], [-5.51, 7.3, 44.29], [-6.62, 8.69, 44.01], [-5.6, 10.09, 43.91], [-3.0, 9.47, 43.21], [-7.63, 8.15, 42.72], [-3.99, 8.71, 40.87], [-6.86, 9.13, 40.4], [-6.23, 6.57, 39.77], [-3.41, 9.74, 39.61], [-4.76, 10.89, 39.28], [-3.47, 9.02, 37.95], [-5.48, 10.81, 37.62], [-6.48, 9.41, 37.47], [-5.91, 6.9, 36.83], [-4.48, 11.42, 36.35], [-4.98, 7.6, 34.41], [-5.29, 10.35, 34.05], [-2.82, 9.78, 33.37], [-5.61, 6.56, 33.19], [-7.4, 8.58, 32.9], [-5.64, 7.19, 31.49], [-6.73, 8.62, 31.22], [-5.63, 9.95, 31.15], [-3.08, 9.44, 30.47], [-7.86, 8.06, 30.04], [-7.93, 10.96, 47.09], [-8.39, 13.56, 46.69], [-5.83, 13.03, 46.22], [-8.65, 9.84, 46.01], [-10.49, 11.78, 45.66], [-8.66, 10.45, 44.29], [-9.77, 11.84, 44.01], [-8.75, 13.24, 43.91], [-6.16, 12.62, 43.21], [-10.78, 11.3, 42.72], [-7.14, 11.87, 40.87], [-10.01, 12.28, 40.4], [-9.38, 9.72, 39.77], [-6.56, 12.89, 39.61], [-7.92, 14.04, 39.28], [-6.62, 12.18, 37.95], [-8.63, 13.97, 37.62], [-9.63, 12.56, 37.47], [-9.06, 10.05, 36.83], [-7.63, 14.57, 36.35], [-8.16, 10.78, 34.45], [-8.38, 13.56, 34.11], [-5.96, 13.0, 33.27], [-8.72, 9.77, 33.16], [-10.24, 12.12, 32.77], [-8.6, 10.51, 31.52], [-9.98, 11.6, 31.06], [-9.15, 12.74, 30.05], [-6.41, 12.36, 30.5], [-7.15, 14.9, 30.6], [-11.08, 14.11, 47.09], [1.06, 4.1, 46.69], [-8.99, 16.18, 46.22], [-11.8, 12.99, 46.01], [-1.03, 2.32, 45.66], [0.79, 0.99, 44.29], [-0.32, 2.38, 44.01], [0.71, 3.78, 43.91], [-9.31, 15.78, 43.21], [-1.32, 1.84, 42.72], [2.32, 2.41, 40.87], [-0.55, 2.83, 40.4], [0.08, 0.27, 39.77], [2.9, 3.43, 39.61], [1.54, 4.58, 39.28], [-9.77, 15.33, 37.95], [0.83, 4.51, 37.62], [-0.17, 3.1, 37.47], [0.39, 0.6, 36.83], [1.82, 5.12, 36.35], [1.35, 1.39, 34.45], [1.14, 4.1, 34.08], [-8.92, 16.16, 33.27], [-11.76, 13.02, 33.11], [-0.82, 2.62, 32.83], [0.9, 1.22, 31.5], [-0.56, 2.22, 31.08], [0.14, 3.47, 30.1], [-9.7, 15.4, 30.5], [2.39, 5.37, 30.58]], "relaxed_positions_A": [[-6.3, 10.51, 6.67], [-8.4, 8.41, 6.72], [-8.4, 8.4, 9.5], [-6.3, 10.51, 9.45], [-6.3, 10.51, 12.6], [-8.41, 8.41, 12.6], [-8.41, 8.41, 15.58], [-6.3, 10.51, 15.58], [-6.3, 10.51, 18.55], [-8.41, 8.41, 18.55], [-8.41, 8.41, 21.52], [-6.3, 10.51, 21.52], [-6.34, 10.59, 24.59], [-8.37, 8.42, 24.54], [-8.19, 8.47, 27.56], [-6.28, 10.52, 27.52], [-10.5, 10.51, 6.67], [-8.4, 12.62, 6.72], [-8.4, 12.61, 9.5], [-10.5, 10.51, 9.45], [-10.51, 10.51, 12.6], [-8.41, 12.61, 12.6], [-8.41, 12.61, 15.58], [-10.51, 10.51, 15.58], [-10.51, 10.51, 18.55], [-8.41, 12.61, 18.55], [-8.41, 12.61, 21.52], [-10.51, 10.51, 21.52], [-6.28, 14.63, 24.59], [-8.45, 12.59, 24.56], [-8.66, 12.51, 27.5], [-6.31, 14.69, 27.41], [-2.1, 6.31, 6.67], [-4.2, 4.21, 6.72], [-4.2, 4.2, 9.5], [-2.1, 6.3, 9.45], [-2.1, 6.3, 12.6], [-4.2, 4.2, 12.6], [-4.2, 4.2, 15.58], [-2.1, 6.3, 15.58], [-2.1, 6.3, 18.55], [-4.2, 4.2, 18.55], [-4.2, 4.2, 21.52], [-2.1, 6.3, 21.52], [-2.02, 6.26, 24.6], [-4.2, 4.24, 24.52], [-4.16, 4.41, 27.53], [-2.09, 6.32, 27.54], [-6.3, 6.31, 6.67], [-4.2, 8.41, 6.72], [-4.2, 8.4, 9.5], [-6.3, 6.3, 9.45], [-6.3, 6.3, 12.6], [-4.2, 8.41, 12.6], [-4.2, 8.41, 15.58], [-6.3, 6.3, 15.58], [-2.1, 10.51, 18.55], [-4.2, 8.41, 18.55], [-4.2, 8.41, 21.52], [-2.1, 10.51, 21.52], [-2.13, 10.48, 24.48], [-4.23, 8.38, 24.6], [-4.3, 8.3, 27.26], [-6.3, 6.31, 27.36], [-10.5, 14.71, 6.67], [0.01, 0.01, 6.72], [-12.61, 12.61, 9.5], [-10.5, 14.71, 9.45], [2.1, 2.1, 12.6], [0.0, 0.0, 12.6], [0.0, 0.0, 15.58], [2.1, 2.1, 15.58], [2.1, 2.1, 18.55], [0.0, 0.0, 18.55], [0.0, 0.0, 21.52], [-10.51, 14.71, 21.52], [2.09, 2.1, 24.48], [4.18, 4.19, 24.64], [-12.57, 12.64, 27.33], [2.03, 2.04, 27.37], [-2.1, 2.1, 6.67], [0.01, 4.21, 6.72], [0.0, 4.2, 9.5], [-2.1, 2.1, 9.45], [-2.1, 2.1, 12.6], [0.0, 4.2, 12.6], [0.0, 4.2, 15.58], [-2.1, 2.1, 15.58], [2.1, 6.3, 18.55], [0.0, 4.2, 18.55], [0.0, 4.2, 21.52], [-2.1, 2.1, 21.52], [2.02, 6.33, 24.6], [-0.02, 4.16, 24.58], [-0.12, 3.93, 27.56], [2.06, 6.29, 27.42], [-1.64, 4.66, 47.04], [-2.1, 7.26, 46.65], [0.46, 6.73, 46.17], [-2.36, 3.55, 45.96], [-4.2, 5.48, 45.61], [-2.37, 4.15, 44.25], [-3.48, 5.54, 43.97], [-2.46, 6.95, 43.87], [0.14, 6.33, 43.17], [-4.49, 5.0, 42.67], [-0.85, 5.57, 40.83], [-3.72, 5.99, 40.35], [-3.09, 3.43, 39.72], [-0.27, 6.6, 39.56], [-1.62, 7.74, 39.23], [-0.33, 5.88, 37.91], [-2.34, 7.67, 37.58], [-3.34, 6.26, 37.42], [-2.77, 3.76, 36.78], [-1.34, 8.28, 36.3], [-1.87, 4.55, 34.45], [-2.1, 7.24, 33.97], [0.51, 6.63, 33.27], [-2.36, 3.53, 33.15], [-4.29, 5.38, 32.84], [-2.32, 4.24, 31.5], [-3.57, 5.51, 31.18], [-2.62, 6.96, 31.14], [-0.07, 6.17, 30.46], [-4.58, 4.78, 29.99], [-4.79, 7.81, 47.04], [-5.26, 10.41, 46.65], [-2.7, 9.89, 46.17], [-5.51, 6.7, 45.96], [-7.35, 8.64, 45.61], [-5.52, 7.31, 44.25], [-6.64, 8.7, 43.97], [-5.61, 10.1, 43.87], [-3.02, 9.48, 43.17], [-7.64, 8.15, 42.67], [-4.0, 8.72, 40.83], [-6.87, 9.14, 40.35], [-6.24, 6.58, 39.72], [-3.42, 9.75, 39.56], [-4.78, 10.9, 39.23], [-3.48, 9.03, 37.91], [-5.49, 10.82, 37.58], [-6.49, 9.42, 37.42], [-5.93, 6.91, 36.78], [-4.5, 11.43, 36.3], [-4.97, 7.61, 34.4], [-5.28, 10.36, 33.98], [-2.8, 9.79, 33.38], [-5.6, 6.57, 33.18], [-7.38, 8.58, 32.89], [-5.63, 7.21, 31.48], [-6.72, 8.63, 31.2], [-5.63, 9.96, 31.14], [-3.06, 9.45, 30.42], [-7.85, 8.05, 30.03], [-7.94, 10.97, 47.04], [-8.41, 13.57, 46.65], [-5.85, 13.04, 46.17], [-8.67, 9.85, 45.96], [-10.5, 11.79, 45.61], [-8.68, 10.46, 44.25], [-9.79, 11.85, 43.97], [-8.76, 13.25, 43.87], [-6.17, 12.63, 43.17], [-10.79, 11.31, 42.67], [-7.15, 11.87, 40.83], [-10.03, 12.29, 40.35], [-9.4, 9.73, 39.72], [-6.57, 12.9, 39.56], [-7.93, 14.05, 39.23], [-6.63, 12.19, 37.91], [-8.64, 13.97, 37.58], [-9.65, 12.57, 37.42], [-9.08, 10.06, 36.78], [-7.65, 14.58, 36.3], [-8.13, 10.78, 34.44], [-8.36, 13.58, 34.03], [-5.93, 13.0, 33.29], [-8.71, 9.76, 33.16], [-10.25, 12.09, 32.81], [-8.6, 10.51, 31.53], [-9.98, 11.6, 31.08], [-9.15, 12.76, 30.1], [-6.41, 12.37, 30.43], [-7.16, 14.9, 30.65], [-11.1, 14.12, 47.04], [1.05, 4.11, 46.65], [-9.0, 16.19, 46.17], [-11.82, 13.0, 45.96], [-1.05, 2.33, 45.61], [0.78, 1.0, 44.25], [-0.33, 2.39, 43.97], [0.7, 3.79, 43.87], [-9.32, 15.78, 43.17], [-1.34, 1.85, 42.67], [2.31, 2.42, 40.83], [-0.57, 2.84, 40.35], [0.06, 0.27, 39.72], [2.88, 3.44, 39.56], [1.53, 4.59, 39.23], [-9.79, 15.34, 37.91], [0.81, 4.52, 37.58], [-0.19, 3.11, 37.42], [0.38, 0.61, 36.78], [1.81, 5.13, 36.3], [1.38, 1.4, 34.46], [1.15, 4.12, 34.0], [-8.91, 16.18, 33.32], [-11.75, 13.02, 33.13], [-0.84, 2.61, 32.85], [0.91, 1.23, 31.53], [-0.56, 2.22, 31.1], [0.16, 3.47, 30.15], [-9.7, 15.39, 30.44], [2.39, 5.36, 30.64]], "largest_force_eV_per_A": 0.075}, "notes_on_the_results": {"warnings": ["Spin–orbit coupling may close or invert PbS's gap, so its edges may be out by a few tenths of an eV.", "The comparison with measurements had no search of the whole zone, and took every spin–orbit shift from r²SCAN, so it doesn't test how the edges of PbS are found here."]}, "run_times": ["structure search with the learned potential PET-MAD and D3 (216 atoms): 429 s on 16 vCPUs (Intel Xeon).", "r²SCAN+rVV10 potentials and edges of a bulk crystal in our DFT code, 2 runs (2 to 20 atoms): 5 to 19 s each on 16 vCPUs (AMD EPYC).", "HSE06 band edges of a bulk crystal in our DFT code (2 atoms): 8 s on 16 vCPUs (AMD EPYC).", "HSE06 band edges of a bulk crystal in our DFT code (20 atoms): 12 s on 60 vCPUs (AMD EPYC).", "r²SCAN+rVV10 relaxation of a slab in our DFT code (216 atoms): 1,161 s on 60 vCPUs (Intel Xeon).", "r²SCAN+rVV10 single point of a slab in our DFT code (216 atoms): 257 s on 60 vCPUs (Intel Xeon).", "r²SCAN+rVV10 relaxation of a slab in our DFT code, 2 runs (96 to 120 atoms): 56 to 249 s each on 16 vCPUs (Intel Xeon).", "r²SCAN+rVV10 single point of a slab in our DFT code, 2 runs (96 to 120 atoms): 53 to 134 s each on 16 vCPUs (Intel Xeon).", "HSE06 band edges of PbS, at listed points and over the zone, in our DFT code (2 atoms): 9 s on 16 vCPUs (AMD EPYC).", "HSE06 band edges of PbS over the zone, without and with spin–orbit coupling, each started from r²SCAN, in our DFT code (2 atoms): 54 s on 16 vCPUs (Intel Xeon).", "HSE06 band edges of BaGeO₃, at listed points and over the zone, in our DFT code (20 atoms): 22 s on 16 vCPUs (AMD EPYC)."]}